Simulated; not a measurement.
{"formula": "LaAuGe2", "space_group": "Cmcm", "property": "plasma frequency and Fermi velocity", "method": {"name": "r²SCAN", "program": "The DFT code and BoltzTraP2 26.3.1", "known_error": "In our tests on 28 metals, its plasma frequencies missed the measured ones by 13% in the median and were mostly too high, most of all in the magnets Fe and FeSn, at 1.7 and 2.6 times the measured."}, "notes": ["BoltzTraP2 interpolated the bands from 10256 irreducible k-points. The sums over the Fermi surface are at 300 K, without spin–orbit coupling. The plasma frequency is Drude's, unscreened. All electrons are taken to have one mean free path λ, which isn't calculated. Correlations that make electrons heavier are left out."], "structure": {"cell": {"a": 4.517, "b": 17.722, "c": 4.456}, "sites": [["La", "4c", 0, 0.1033, 0.25], ["Au", "4c", 0, 0.3259, 0.25], ["Ge", "4c", 0, 0.4676, 0.25], ["Ge", "4c", 0, 0.7522, 0.25]], "relaxed_in": "r²SCAN", "starting_structure": "a guess, made by putting other elements into another crystal's structure, and relaxing or resizing it with learned potentials"}, "values": {"plasma_frequency_eV": 3.46, "rms_fermi_velocity_1e5_m_per_s": 5.82, "resistivity_times_mean_free_path_1e-16_ohm_m2": 26.7, "lowest_plasma_frequency_eV": 2.66, "highest_plasma_frequency_eV": 4.2, "resistivity_times_mean_free_path_along_best_axis_1e-16_ohm_m2": 19.8, "resistivity_times_mean_free_path_along_worst_axis_1e-16_ohm_m2": 35.7}, "ground_state": {"method": "r²SCAN", "program": "dft", "energy_above_hull_meV_per_atom": 35, "magnetic_order": "none"}, "notes_on_the_results": {"notes": ["The plasma frequency is 4.20 eV along c, 3.33 along a and 2.66 along b, with a root mean square of 3.46. On their own k-mesh, these sums have 0.30 states per eV and atom at the Fermi level.", "The resistivity times λ is 19.8 × 10⁻¹⁶ Ω m² along c, 29.4 along a and 35.7 along b, with a harmonic mean of 26.7."]}, "run_times": {"this_property": ["r²SCAN single point with band energies (8 atoms, 280 k-points, bands at 88 k-points): 23 s on 4 vCPUs (AMD EPYC).", "r²SCAN single point with band energies, 16 runs (8 atoms, 280 k-points): from 10 s (bands at 202 k-points) to 40 s (bands at 1,858 k-points) on 16 vCPUs (AMD EPYC), summing to 6.8 min.", "BoltzTraP2, band interpolation and Boltzmann transport, 4 runs (8 atoms, 4 bands): from 4 s (88 irreducible k-points) to 15 s (1,368 irreducible k-points) on 4 vCPUs (AMD EPYC), summing to 32 s.", "BoltzTraP2, band interpolation and Boltzmann transport, 2 runs (8 atoms, 4 bands): 50 s (3,715 irreducible k-points) and 7.6 min (10,256 irreducible k-points) on 32 vCPUs (AMD EPYC).", "Together these used 6.4 vCPU-hours."]}}